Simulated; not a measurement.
{"series": "Ordered monolayers: R = undecyl; bare Co(0001); 5.44 molecules per nm²", "what_changes": "the head", "about": "These values are gathered from the members' own records, and the series may have further members that aren't given here. A pair of members is compared in the methods that have both. The methods disagree on it if two put it in opposite orders, each by more than any stated margin, and it's otherwise too close to tell if one is within that margin. Signs are counted likewise. A percentage is null where the mean size is within the margin. Agreement between methods doesn't show that they're right.", "quantities": [{"quantity": "the energy of the equation, per molecule, in eV", "methods_and_checks": ["Plane-wave PAW DFT in VASP 6.6.1, at 0 K with no vibrations. rev-vdW-DF2 relaxed the structures, and r²SCAN+rVV10, optB88-vdW and BEEF-vdW are single points on those. These calculations missed our marks against measured monolayers, as their changes of work function are off by 69 to 87%, mostly too negative, and their energies are unchecked. A second, harder search of 55 random layers found a packing over 0.1 eV lower for 3 of them, by up to 0.3 eV (16%). It moved their changes of work function, which depend strongly on the packing, by about 0.14 eV (12%) on average, and by up to 1.6 eV."], "members": [{"member": "R–COOH → RCOO* + ½ H₂", "rev-vdW-DF2": -1.85, "r²SCAN+rVV10": -1.94, "optB88-vdW": -2.34, "BEEF-vdW": -1.31}, {"member": "R–SH → RS* + ½ H₂", "rev-vdW-DF2": -2.59, "r²SCAN+rVV10": -2.62, "optB88-vdW": -2.91, "BEEF-vdW": -1.86}], "agreement": {"margin": 0.1, "all methods": {"on_each_member's_sign": {"agree": 2, "disagree": 0}, "on_each_pair's_order": {"agree": 1, "disagree": 0}}, "r²SCAN+rVV10 against rev-vdW-DF2": {"on_each_member's_sign": {"agree": 2, "disagree": 0}, "on_each_pair's_order": {"agree": 1, "disagree": 0}, "mean_difference": -0.06, "mean_absolute_difference_as_percent_of_the_mean_size": 2.7, "mean_absolute_difference_in_changes_between_members_as_percent_of_their_mean_size": 8.1}, "optB88-vdW against rev-vdW-DF2": {"on_each_member's_sign": {"agree": 2, "disagree": 0}, "on_each_pair's_order": {"agree": 1, "disagree": 0}, "mean_difference": -0.405, "mean_absolute_difference_as_percent_of_the_mean_size": 18.2, "mean_absolute_difference_in_changes_between_members_as_percent_of_their_mean_size": 23.0}, "BEEF-vdW against rev-vdW-DF2": {"on_each_member's_sign": {"agree": 2, "disagree": 0}, "on_each_pair's_order": {"agree": 1, "disagree": 0}, "mean_difference": 0.635, "mean_absolute_difference_as_percent_of_the_mean_size": 28.6, "mean_absolute_difference_in_changes_between_members_as_percent_of_their_mean_size": 25.7}}}, {"quantity": "the change of work function, in eV", "methods_and_checks": ["Plane-wave PAW DFT in VASP 6.6.1, at 0 K with no vibrations. rev-vdW-DF2 relaxed the structures, and r²SCAN+rVV10, optB88-vdW and BEEF-vdW are single points on those. These calculations missed our marks against measured monolayers, as their changes of work function are off by 69 to 87%, mostly too negative, and their energies are unchecked. A second, harder search of 55 random layers found a packing over 0.1 eV lower for 3 of them, by up to 0.3 eV (16%). It moved their changes of work function, which depend strongly on the packing, by about 0.14 eV (12%) on average, and by up to 1.6 eV."], "members": [{"member": "R–COOH → RCOO* + ½ H₂", "rev-vdW-DF2": -1.62, "r²SCAN+rVV10": -1.63, "optB88-vdW": -1.55, "BEEF-vdW": -1.4}, {"member": "R–SH → RS* + ½ H₂", "rev-vdW-DF2": -1.73, "r²SCAN+rVV10": -1.75, "optB88-vdW": -1.68, "BEEF-vdW": -1.53}], "agreement": {"margin": 0.3, "all methods": {"on_each_member's_sign": {"agree": 2, "disagree": 0}, "on_each_pair's_order": {"agree": 0, "disagree": 0, "too_close_to_tell": 1}}, "r²SCAN+rVV10 against rev-vdW-DF2": {"on_each_member's_sign": {"agree": 2, "disagree": 0}, "on_each_pair's_order": {"agree": 0, "disagree": 0, "too_close_to_tell": 1}, "mean_difference": -0.015, "mean_absolute_difference_as_percent_of_the_mean_size": 0.9, "mean_absolute_difference_in_changes_between_members_as_percent_of_their_mean_size": null}, "optB88-vdW against rev-vdW-DF2": {"on_each_member's_sign": {"agree": 2, "disagree": 0}, "on_each_pair's_order": {"agree": 0, "disagree": 0, "too_close_to_tell": 1}, "mean_difference": 0.06, "mean_absolute_difference_as_percent_of_the_mean_size": 3.6, "mean_absolute_difference_in_changes_between_members_as_percent_of_their_mean_size": null}, "BEEF-vdW against rev-vdW-DF2": {"on_each_member's_sign": {"agree": 2, "disagree": 0}, "on_each_pair's_order": {"agree": 0, "disagree": 0, "too_close_to_tell": 1}, "mean_difference": 0.21, "mean_absolute_difference_as_percent_of_the_mean_size": 12.5, "mean_absolute_difference_in_changes_between_members_as_percent_of_their_mean_size": null}}}]}